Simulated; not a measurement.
{"series": "Slip in rock-salt TiC", "what_changes": "the fault or slip", "about": "These values are gathered from the members' own records, and the series may have further members that aren't given here. A pair of members is compared in the methods that have both. The methods disagree on it if two put it in opposite orders, each by more than any stated margin, and it's otherwise too close to tell if one is within that margin. Signs are counted likewise. A percentage is null where the mean size is within the margin. Agreement between methods doesn't show that they're right.", "quantities": [{"quantity": "the highest energy on the straight path, in mJ/m²", "methods_and_checks": ["r²SCAN relaxed a member in the DFT code, with plane waves and PAW, and any other functional is a single point on that structure, scaled to its own volume but for HSE06 and TASK. The energy of slip hasn't been checked against measurements."], "members": [{"member": "slip by 1/2[1 -1 0] on (1 1 0)", "r2SCAN": 2409.0, "PBEsol": 2627.0, "RPBE": 2182.0, "LDA": 2760.0}, {"member": "slip by 1/2[1 -1 0] on (1 1 1)", "r2SCAN": 3825.0, "PBEsol": 3976.0, "RPBE": 3470.0, "LDA": 4160.0}, {"member": "slip by 1/2[1 1 0] on (0 0 1)", "r2SCAN": 3177.0, "PBEsol": 3172.0, "RPBE": 2800.0, "LDA": 3337.0}, {"member": "slip by 1/6[-1 -1 2] on (1 1 1)", "r2SCAN": 2936.0, "PBEsol": 2936.0, "RPBE": 2671.0, "LDA": 3051.0}], "agreement": {"margin": 5.0, "all methods": {"on_each_member's_sign": {"agree": 4, "disagree": 0}, "on_each_pair's_order": {"agree": 6, "disagree": 0}}, "PBEsol against r2SCAN": {"on_each_member's_sign": {"agree": 4, "disagree": 0}, "on_each_pair's_order": {"agree": 6, "disagree": 0}, "mean_difference": 91.0, "mean_absolute_difference_as_percent_of_the_mean_size": 3.0, "mean_absolute_difference_in_changes_between_members_as_percent_of_their_mean_size": 18.3}, "RPBE against r2SCAN": {"on_each_member's_sign": {"agree": 4, "disagree": 0}, "on_each_pair's_order": {"agree": 6, "disagree": 0}, "mean_difference": -306.0, "mean_absolute_difference_as_percent_of_the_mean_size": 9.9, "mean_absolute_difference_in_changes_between_members_as_percent_of_their_mean_size": 12.0}, "LDA against r2SCAN": {"on_each_member's_sign": {"agree": 4, "disagree": 0}, "on_each_pair's_order": {"agree": 6, "disagree": 0}, "mean_difference": 240.0, "mean_absolute_difference_as_percent_of_the_mean_size": 7.8, "mean_absolute_difference_in_changes_between_members_as_percent_of_their_mean_size": 19.7}}}]}